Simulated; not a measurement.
{"subject": "a clean grain boundary", "material": "RuAl (CsCl type)", "boundary": "Σ33 (225)[1-10] symmetric tilt boundary", "method": "Plane-wave PAW DFT in our DFT code, at 0 K, without vibrations or spin–orbit coupling. The cell is a periodic bicrystal of 92 atoms, with two equivalent boundaries about 12 Å apart. r²SCAN relaxed its atoms (to 0.01 eV/Å, from a shaken start in place of the program's test for saddles) and its third vector, with the other two held at r²SCAN's bulk lattice. The boundary's energy is the bicrystal's excess over the perfect crystal, on the same k-points in the plane. The work of separation is the energy to part one boundary into two faces in the same repeat, so it has no plastic work and no larger reconstruction. The faces are as the cut leaves them, and may keep part of the boundary. r²SCAN relaxed the faces on a coarser mesh, and their energy is on the bicrystal's. The values in PBEsol and RPBE are single points on r²SCAN's structures, scaled evenly to each method's own bulk volume. The bicrystal's mesh has 66 k-points, a Gaussian smearing of 0.15 eV is extrapolated to none, and the smooth cutoff's middle is 450 eV in r²SCAN, 450 eV in PBEsol and 450 eV in RPBE. The search for lower electronic states was on for these energies.", "search": "Potentials only proposed the structures. 3,928 trials, many with annealing, varied the grains' slide and the boundary's number of atoms, in repeats of up to 2 coincidence cells, at the crystal's own composition. Most ran on the learned potential NEP89, and the learned potential PET-MAD ranked the best. The first two searches, which were independent, did not end on the same energy. r²SCAN relaxed 4 candidates, and this is the lowest that ended soundly, or the simplest within 0.003 J/m² plus 0.7% of it. The cut is the weakest that the potential found among 86 flat and wavy ones, with the two weakest compared in r²SCAN.", "lab_check": "Our energies of conducting compounds' boundaries have no lab check, as we found no usable measurement.", "our_tests": "These are of samples from all our crystals. Of 62 boundaries searched again, about three times as long and from other seeds, 4 fell by 3 to 5% in energy and no other by over 1%. In 30, grains 1.7 times as thick changed the energy by 1.3% on average (at most 6.5%), and the excess volume by 0.03 Å (10% of its mean). Relaxing 13 again, with no symmetry and the program's own tolerances and test for saddles, left 12 within 0.5%, while one grain of the other transformed. On six, VASP's r²SCAN was within 3% of our DFT code's in the work of separation, and in the energy within 4%, or 0.003 J/m² for a twin of 0.02.", "doubts": ["Its work of separation is an upper bound, as a larger repeat or a further search may find a weaker cut.", "Some of these results are doubtful; see the notes after them."], "geometry": {"relation": "The upper grain is the lower one turned by 180° about the boundary's normal.", "disorientation_deg": 59.0, "lower_grain's_directions": {"x": "[1-10]", "y": "[55-4]"}, "r²SCAN_lattice_constants_A": [2.983, 2.983, 2.983], "in_series": ["symmetric tilt about [1-10], at 59.0° (the tilt angle, which is 0° on (001))"]}, "boundary_energy_J_m2": {"r²SCAN": 1.4, "PBEsol": 1.358, "RPBE": 1.244}, "work_of_separation_J_m2": {"r²SCAN": 4.36, "PBEsol": 4.7, "RPBE": 3.74}, "agreement": "The methods agree on the sign of the boundary's energy, and span 11% of r²SCAN's value. The methods agree on the sign of the work of separation, and span 22% of r²SCAN's value.", "r²SCAN_form": {"about": "A bond joins unlike atoms within 3.23 Å, so any between like atoms go uncounted. An atom is disturbed if its nearest shells, of twelve or more atoms, lie, as a root mean square, over a tenth of the shortest bond from their places in either grain. A hole's radius is the distance from its middle to the nearest nucleus. Counts are for one boundary.", "excess_volume_A3_per_A2": 0.43, "repeat_in_coincidence_cells": 1, "repeat's_area_A2": 51.1, "the_boundary's_plane_is": "a mirror", "disturbed_atoms_per_nm2": 45.0, "net_bonds_missing_per_nm2": 17.6, "bonds_cut_in_separation_per_nm2": 27.4, "shortest_distances_A": {"bicrystal": {"Al–Al": 2.58, "Al–Ru": 2.37, "Ru–Ru": 2.51}, "bulk": {"Al–Al": 2.98, "Al–Ru": 2.58, "Ru–Ru": 2.98}}, "roomiest_hole's_radius_A": {"bicrystal": 1.97, "bulk": 1.67}}, "r²SCAN_sites": {"about": "The 12 most disturbed of the boundary's unlike sites, and then the bulk's.", "columns": ["element", "height_over_the_boundary_A", "in_each_repeat", "bonds", "shortest_bond_A", "mean_bond_A", "voronoi_volume_A3"], "rows": [["Al", 0.0, 1, 6, 2.65, 2.81, 16.9], ["Ru", 0.0, 1, 8, 2.4, 2.61, 13.7], ["Ru", 0.0, 1, 6, 2.93, 3.0, 13.7], ["Al", 0.0, 1, 7, 2.56, 2.71, 15.2], ["Ru", 0.0, 1, 7, 2.56, 2.68, 14.4], ["Al", 1.29, 2, 8, 2.45, 2.66, 13.6], ["Ru", 1.34, 2, 9, 2.55, 2.78, 15.5], ["Ru", 1.25, 2, 5, 2.56, 2.61, 13.7], ["Al", 2.3, 2, 6, 2.37, 2.5, 13.6], ["Al", 1.4, 2, 7, 2.53, 2.65, 14.4], ["Al", 2.97, 2, 7, 2.54, 2.63, 14.6], ["Al", 2.56, 2, 9, 2.54, 2.66, 13.6], ["Ru", "bulk", null, 8, 2.58, 2.58, 13.3], ["Al", "bulk", null, 8, 2.58, 2.58, 13.3]]}, "r²SCAN_other_forms": [{"repeat_in_coincidence_cells": 2, "boundary_energy_J_m2": 1.527, "excess_volume_A3_per_A2": 0.37}, {"repeat_in_coincidence_cells": 1, "boundary_energy_J_m2": 1.545, "excess_volume_A3_per_A2": 0.41}], "r²SCAN_structure": {"about": "The relaxed bicrystal, in Cartesian Å. One boundary lies at z = 12.38, and the other at about 0.", "cell": [[4.219, 0.0, 0.0], [2.109, 12.117, 0.0], [0.0, 0.0, 24.751]], "atoms": ["Al 2.11 8.36 0.00", "Al 2.11 5.66 0.00", "Ru 4.22 4.07 0.00", "Ru 2.11 10.93 0.00", "Ru 4.22 1.41 0.00", "Ru 2.11 0.43 1.25", "Al 2.11 2.99 1.29", "Ru 4.22 7.12 1.34", "Al 4.22 9.93 1.40", "Al 4.22 4.76 2.30", "Ru 4.22 2.21 2.41", "Ru 2.11 9.09 2.52", "Al 2.11 11.71 2.56", "Al 2.11 6.58 2.97", "Ru 2.11 4.01 3.52", "Al 2.11 1.45 3.70", "Ru 4.22 10.99 3.76", "Al 4.22 8.42 3.89", "Ru 4.22 5.90 4.38", "Al 4.22 3.32 4.81", "Ru 4.22 0.73 4.92", "Al 2.11 10.26 5.02", "Ru 2.11 7.71 5.27", "Al 2.11 5.16 5.74", "Ru 2.11 2.58 6.08", "Al 2.11 0.00 6.19", "Ru 4.22 9.54 6.30", "Al 4.22 6.96 6.64", "Ru 4.22 4.41 7.11", "Al 4.22 1.86 7.35", "Ru 2.11 11.39 7.45", "Al 2.11 8.80 7.57", "Ru 2.11 6.21 8.00", "Al 2.11 3.70 8.48", "Ru 2.11 1.13 8.61", "Al 4.22 10.67 8.67", "Ru 4.22 8.10 8.86", "Al 4.22 5.53 9.41", "Al 4.22 0.41 9.82", "Ru 4.22 3.03 9.85", "Ru 2.11 9.91 9.96", "Al 2.11 7.35 10.08", "Al 2.11 2.19 10.98", "Ru 2.11 5.00 11.04", "Al 4.22 9.13 11.09", "Ru 4.22 11.69 11.12", "Al 4.22 3.76 12.38", "Al 4.22 6.45 12.38", "Ru 2.11 8.05 12.38", "Ru 4.22 1.19 12.38", "Ru 2.11 10.71 12.38", "Ru 4.22 11.69 13.63", "Al 4.22 9.13 13.66", "Ru 2.11 5.00 13.71", "Al 2.11 2.19 13.78", "Al 2.11 7.35 14.67", "Ru 2.11 9.91 14.79", "Ru 4.22 3.03 14.90", "Al 4.22 0.41 14.93", "Al 4.22 5.53 15.34", "Ru 4.22 8.10 15.89", "Al 4.22 10.67 16.08", "Ru 2.11 1.13 16.14", "Al 2.11 3.70 16.27", "Ru 2.11 6.21 16.76", "Al 2.11 8.80 17.18", "Ru 2.11 11.39 17.30", "Al 4.22 1.86 17.40", "Ru 4.22 4.41 17.64", "Al 4.22 6.96 18.12", "Ru 4.22 9.54 18.45", "Al 2.11 0.00 18.56", "Ru 2.11 2.58 18.68", "Al 2.11 5.16 19.01", "Ru 2.11 7.71 19.48", "Al 2.11 10.26 19.73", "Ru 4.22 0.73 19.83", "Al 4.22 3.32 19.94", "Ru 4.22 5.90 20.37", "Al 4.22 8.42 20.86", "Ru 4.22 10.99 20.99", "Al 2.11 1.45 21.05", "Ru 2.11 4.01 21.24", "Al 2.11 6.58 21.79", "Al 2.11 11.71 22.20", "Ru 2.11 9.09 22.23", "Ru 4.22 2.21 22.34", "Al 4.22 4.76 22.45", "Al 4.22 9.93 23.35", "Ru 4.22 7.12 23.42", "Al 2.11 2.99 23.46", "Ru 2.11 0.43 23.50"]}, "notes_on_the_results": {"doubts": ["Few or none of the search's random starts led straight to this form, so a lower one may well exist.", "In r²SCAN, PBEsol and RPBE the cleaved cell is spin-polarised."]}, "run_times": ["search for the boundary's low forms, on the learned potential NEP89 (in LAMMPS) and the learned potential PET-MAD, 6 runs: 430 to 1,326 s each on 16 vCPUs (AMD EPYC).", "r²SCAN relaxation of the bulk, in our DFT code (2 atoms): 21 s on 16 vCPUs (AMD EPYC).", "r²SCAN relaxation of one form of the boundary, with single points of it and of the perfect crystal, in our DFT code, 3 runs (92 atoms): 168 to 268 s each on 16 vCPUs (AMD EPYC).", "r²SCAN relaxation of one form of the boundary, with single points of it and of the perfect crystal, in our DFT code (192 atoms): 618 s on 32 vCPUs (AMD EPYC).", "r²SCAN single points of the bicrystal and the perfect crystal, in our DFT code, 2 runs (92 atoms): 1,334 to 1,781 s each on 16 vCPUs (AMD EPYC, Intel Xeon).", "search for the weakest cut, on the learned potential PET-MAD (92 atoms): 80 s on 16 vCPUs (AMD EPYC).", "r²SCAN relaxation and single point of the cleaved cell, in our DFT code, 2 runs (92 atoms): 2,272 to 3,119 s each on 32 vCPUs (AMD EPYC, Intel Xeon).", "PBEsol relaxation of the bulk, in our DFT code (2 atoms): 11 s on 16 vCPUs (AMD EPYC).", "PBEsol single points of the bicrystal and the perfect crystal, in our DFT code (92 atoms): 565 s on 16 vCPUs (AMD EPYC).", "PBEsol single point of the cleaved cell, in our DFT code (92 atoms): 480 s on 32 vCPUs (AMD EPYC).", "RPBE relaxation of the bulk, in our DFT code (2 atoms): 16 s on 16 vCPUs (AMD EPYC).", "RPBE single points of the bicrystal and the perfect crystal, in our DFT code (92 atoms): 279 s on 16 vCPUs (AMD EPYC).", "RPBE single point of the cleaved cell, in our DFT code (92 atoms): 389 s on 32 vCPUs (AMD EPYC).", "r²SCAN single points of the bicrystal and the perfect crystal, in our DFT code (192 atoms): 7,057 s on 32 vCPUs (Intel Xeon)."]}